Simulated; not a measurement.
{"material": "Pnma Nb₂C(100) on R-3m KSmS₂(10-11)", "family": "metals on semiconductors and insulators", "design": {"substrate": "KSmS2", "film": "Nb2C", "fit": 1}, "method": "One abrupt interface between two stoichiometric slabs in vacuum, at 0 K, with the film strained to the substrate. Indices are on the axes of each space group's standard setting. Each crystal was relaxed beforehand in r²SCAN+rVV10 in VASP. The learned potential PET-MAD ranked its faces and endings, and with D3 chose the arrangement, and but for magnetic metals and some other magnets set the film's thinning and inner displacements and each slab's far face, which DFT holds as they are. r²SCAN+rVV10 in our DFT code (PAW, 480 eV, dipole correction) relaxed up to 6 Å on each side of the interface, and the same atoms of each slab alone, for up to three pairs of endings. The values are those of the pair with the highest work of separation less the cost of its two cuts, which is the potential's less what the bare slabs gain in DFT. Band edges are those of the unstrained bulk crystals in HSE06, plus any spin–orbit shift from r²SCAN in VASP, lined up by the atoms' potentials in each slab's middle, and followed to the interface along any field there.", "check_against_measurements": {"summary": "The barriers were compared with published measurements on 249 pairs, whatever face was measured and with a pair's two barriers related by its measured gap, and were 0.45 eV off for electrons and 0.53 for holes (root mean square), with the largest misses on wide gaps. Their differences between two substrates under one metal beat predicting none, though for electrons only narrowly without the gaps of over 5 eV, but those between two metals on one substrate didn't: they were 0.44 eV off against 0.38, though 70% of those measured at 0.2 eV or more had the right sign. The works were compared with those of 62 pairs, mostly from liquid drops on ceramics or glass and then raised by 28% (the median by which the solid metals' calculated surface energies exceed their liquids' measured surface tensions), and were 0.76 J/m² too high on average, most of all on nitrides, SiC and diamond, and their differences were worse than predicting none (1.04 against 0.54 J/m²). The dipole is unchecked. Where two metals' barriers were calculated to differ by 0.65 eV or more, the measured difference was typically a third of that, so a ranking of metals is the calculation's, and may not hold in real contacts. The 25 electron barriers that were calculated at 0.6 eV or less, with 1.5 eV or more for holes, were 0.5 eV too low on average. About a fifth of the library was added after this comparison: most of its magnets, ordered alloys and semimetals, every crystal of over 24 atoms, and those with Pr, Nd or a noble gas. Eleven electron barriers with those metals, seven of them Cr's, were then 0.77 eV off, or 0.43 without Cr on BN, which was 2.2 eV too low. Three more were stopped unfinished.", "properties": {"electron barrier": {"bar": "missed, with an error in a change of substrate of 0.63 eV, against a bar of 0.40 and 1.31 for predicting no change", "least_change_taken_as_resolved": "0.65 eV"}, "hole barrier": {"bar": "missed, with an error in a change of substrate of 0.80 eV, against a bar of 0.40 and 1.71 for predicting no change", "least_change_taken_as_resolved": "0.8 eV"}}, "failed": {"a barrier's change between two metals on one substrate": "an error of 0.44 eV, against a bar of 0.40 and 0.38 for predicting no change", "work of separation": "an error in a change of 1.04 J/m², against a bar of 0.45 and 0.54 for predicting no change"}}, "known_limit": "Against measurements of liquid metals on crystals with a gap, this method's works of separation did worse than predicting no change. They are those of ideal, clean faces, and can be many times the measured ones, above all on diamond, SiC and nitrides. Where our DFT code holds a lanthanide's 4f shell in the core, it uses pslibrary's PAW files with an added f projector. That projector was set by agreement with VASP, so a repeat in VASP isn't wholly independent.", "warnings": ["The 4f electrons of Sm are held in the core, as for a trivalent atom, by pslibrary's PAW files with an added f projector that was set by agreement with VASP.", "Nothing tests how far the two crystals would react in time, or whether this interface could be grown. Other faces, endings or oxygen contents can give very different values."], "caution": "Some of these results are doubtful; see the notes after them.", "substrate": {"formula": "KSmS2", "space_group": "R-3m", "lattice_lengths_A": [4.114, 4.114, 21.859], "face": "(10-11)", "cells_in_the_ending": 2, "outer_planes_before_relaxing": "K, S₂ at 0.8 Å, Sm₂ at 1.8 Å, S₂ at 2.7 Å", "on_the_relaxed_bare_face": "each element's outermost atom lies at a depth of 0.0 Å for K, 0.8 Å for S and 1.9 Å for Sm", "hse06_gap_eV": 3.09, "r2scan_rvv10_gap_without_spin_orbit_coupling_eV": 2.55, "spin_orbit_coupling_included": true, "bare_ionisation_energy_eV": 5.13, "bare_electron_affinity_eV": 2.04}, "film": {"formula": "Nb2C", "space_group": "Pnma", "lattice_lengths_A": [10.951, 3.088, 4.964], "face": "(100)", "cells_in_the_ending": 1, "outer_planes_before_relaxing": "Nb, C at 0.9 Å, Nb at 1.7 Å, Nb at 2.7 Å", "on_the_relaxed_bare_face": "each element's outermost atom lies at a depth of 0.0 Å for Nb and 0.6 Å for C", "note": "The lattice lengths are the unstrained crystal's, and the bare levels the strained film's.", "bare_work_function_eV": 3.4}, "fit": "4 cells of Nb₂C(100) on 2 of KSmS₂(10-11), with [02-1] along [01-1-1], in 60.7 Å² and 120 atoms; the film is strained by +4.3% and −5.0% in the plane and +0.4% along its normal", "values": {"electron_barrier_eV": 0.43, "hole_barrier_eV": 2.66, "work_of_separation_J_per_m2": 1.42, "shortest_distance_across_A": 2.49, "interface_dipole_eV": 0.93}, "standard_errors": {}, "definitions": {"electron_barrier_eV": "The substrate's conduction edge less the Fermi level.", "hole_barrier_eV": "The Fermi level less the substrate's valence edge.", "work_of_separation_J_per_m2": "The energy to part the interface into two relaxed slabs, with the film still strained.", "shortest_distance_across_A": "The shortest distance between an atom of the substrate and one of the film.", "interface_dipole_eV": "How far joining raises the film's levels against the substrate's, from where a common vacuum level puts them."}, "search": ["the learned potential PET-MAD, with D3's dispersion, relaxed 32 placings of 2 pairs of endings, and has a work of separation of 1.49 J/m² for this one", "KSmS₂(10-11) is made neutral by a partly filled outer plane, and ends, before relaxing and in 2 cells of its face, in K, S₂ at 0.8 Å, Sm₂ at 1.8 Å, S₂ at 2.7 Å", "Nb₂C ends, before relaxing and in one cell of its face, in Nb, C at 0.9 Å, Nb at 1.7 Å, Nb at 2.7 Å", "the potential has no spin, and was given Y in place of Sm"], "other_endings": ["in the same DFT with Nb₂C ending in another arrangement of the same planes, which ranks 0.11 J/m² behind: electron barrier 0.28 eV, hole barrier 2.81 eV, dipole +0.99 eV and work of separation 1.43 J/m², with a bare work function of 3.31 eV for Nb₂C and Nb–S nearest across (its joined cell's furthest atom, of K, moved 0.92 Å; less sure, for charge in r²SCAN's own bands)"], "bonding": "shortest distance across 2.49 Å (Nb–S, the film's atom first); contacts within 1.17 times their covalent radii and 0.7 Å of both atoms' shortest: Nb–S 6.6 per nm² at 2.49–2.56 Å, C–Sm 1.6 per nm² at 2.78 Å, C–K 1.6 per nm² at 2.96 Å, Nb–Sm 3.3 per nm² at 3.14–3.62 Å, Nb–K 1.6 per nm² at 3.55 Å", "structure": {"cell_A": [[-2.057, 7.383, 0.0], [-8.229, 0.0, 0.0], [0.0, 0.0, 50.4]], "symbols": "K S S Sm Sm S S K K S S Sm Sm S S K K S S Sm Sm S S K K S S Sm Sm S S K K S S Sm Sm S S K K S S Sm Sm S S K Nb C Nb Nb C Nb Nb C Nb Nb C Nb Nb C Nb Nb C Nb Nb C Nb Nb C Nb Nb C Nb Nb C Nb Nb C Nb Nb C Nb Nb C Nb Nb C Nb Nb C Nb Nb C Nb Nb C Nb Nb C Nb Nb C Nb Nb C Nb Nb C Nb Nb C Nb Nb C Nb Nb C Nb", "substrate_atoms": 48, "positions_from_the_learned_potential_A": [[-6.2, 4.34, 6.93], [-4.15, 6.44, 7.8], [-8.19, 6.5, 7.76], [-8.25, 0.37, 8.81], [-4.1, 0.46, 8.86], [-6.19, 2.23, 9.54], [-2.04, 2.16, 9.6], [-4.06, 4.5, 10.29], [-8.28, 4.51, 10.28], [-2.05, 6.84, 11.29], [-6.18, 6.85, 11.3], [-6.17, 1.17, 12.12], [-2.05, 1.15, 12.13], [-4.11, 2.8, 13.0], [-8.23, 2.8, 13.0], [-2.06, 5.09, 13.83], [-6.17, 5.09, 13.83], [-8.23, 7.38, 14.66], [-4.11, 7.38, 14.66], [-4.11, 1.68, 15.58], [-8.23, 1.68, 15.58], [-2.06, 3.37, 16.51], [-6.17, 3.37, 16.51], [-8.23, 5.66, 17.34], [-4.11, 5.66, 17.34], [-4.11, 0.57, 18.17], [-8.23, 0.57, 18.17], [-2.06, 2.26, 19.1], [-6.17, 2.26, 19.1], [-8.23, 3.95, 20.03], [-4.11, 3.95, 20.03], [-6.17, 6.24, 20.86], [-2.06, 6.24, 20.86], [-2.06, 1.14, 21.69], [-6.17, 1.14, 21.69], [-8.28, 2.82, 22.51], [-4.06, 2.82, 22.52], [-6.12, 4.45, 23.44], [-2.06, 4.36, 23.49], [-3.97, 6.7, 24.07], [-8.45, 6.7, 24.28], [-8.41, 1.6, 24.99], [-3.96, 1.83, 25.43], [-6.31, 2.92, 25.63], [-1.87, 3.37, 26.31], [-2.74, 5.97, 26.77], [-7.9, 4.79, 26.52], [-5.71, 6.59, 26.6], [-1.13, 3.26, 43.47], [-7.33, 3.32, 42.9], [-7.88, 5.25, 42.0], [-8.18, 2.46, 40.91], [-1.97, 2.39, 40.07], [-6.56, 4.16, 39.25], [-1.28, 3.31, 38.22], [-5.88, 5.09, 37.36], [-7.91, 5.02, 36.5], [-8.17, 2.26, 35.46], [-8.7, 4.17, 34.59], [-6.68, 4.24, 33.74], [-1.17, 3.24, 32.69], [-7.38, 3.31, 31.88], [-7.93, 5.24, 31.07], [-8.17, 2.47, 29.95], [-1.96, 2.39, 28.85], [-6.56, 4.17, 28.54], [-3.7, 5.11, 43.47], [-1.68, 5.17, 42.9], [-2.22, 7.09, 42.0], [-2.52, 4.3, 40.91], [-4.55, 4.23, 40.07], [-9.13, 6.01, 39.25], [-3.85, 5.16, 38.22], [-8.45, 6.93, 37.36], [-2.25, 6.87, 36.5], [-2.51, 4.1, 35.46], [-3.05, 6.01, 34.59], [-9.25, 6.08, 33.74], [-3.72, 5.09, 32.72], [-1.74, 5.15, 31.86], [-2.26, 7.07, 31.04], [-2.48, 4.3, 29.89], [-4.53, 4.24, 29.12], [-9.05, 6.05, 28.39], [-6.27, 6.96, 43.47], [-4.25, 7.02, 42.9], [-2.73, 1.56, 42.0], [-5.09, 6.15, 40.91], [-7.12, 6.08, 40.07], [-1.42, 0.47, 39.25], [-6.43, 7.01, 38.22], [-0.73, 1.39, 37.36], [-2.77, 1.33, 36.5], [-5.08, 5.95, 35.46], [-3.56, 0.47, 34.59], [-1.54, 0.55, 33.74], [-6.3, 6.94, 32.71], [-4.28, 7.02, 31.89], [-2.76, 1.54, 30.96], [-5.05, 6.15, 30.02], [-7.04, 6.13, 29.17], [-1.26, 0.4, 28.39], [-6.79, 1.42, 43.47], [-4.76, 1.48, 42.9], [-5.3, 3.4, 42.0], [-5.6, 0.61, 40.91], [-7.63, 0.54, 40.07], [-3.99, 2.32, 39.25], [-6.94, 1.47, 38.22], [-3.3, 3.24, 37.36], [-5.34, 3.18, 36.5], [-5.59, 0.41, 35.46], [-6.13, 2.32, 34.59], [-4.11, 2.39, 33.74], [-6.81, 1.39, 32.7], [-4.77, 1.47, 31.87], [-5.34, 3.38, 31.08], [-5.55, 0.66, 29.94], [-7.57, 0.57, 29.09], [-4.09, 2.39, 28.31]], "relaxed_positions_A": [[-6.2, 4.34, 6.93], [-4.15, 6.44, 7.8], [-8.19, 6.5, 7.76], [-8.25, 0.37, 8.81], [-4.1, 0.46, 8.86], [-6.19, 2.23, 9.54], [-2.04, 2.16, 9.6], [-4.06, 4.5, 10.29], [-8.28, 4.51, 10.28], [-2.05, 6.84, 11.29], [-6.18, 6.85, 11.3], [-6.17, 1.17, 12.12], [-2.05, 1.15, 12.13], [-4.11, 2.8, 13.0], [-8.23, 2.8, 13.0], [-2.06, 5.09, 13.83], [-6.17, 5.09, 13.83], [-8.23, 7.38, 14.66], [-4.11, 7.38, 14.66], [-4.11, 1.68, 15.58], [-8.23, 1.68, 15.58], [-2.06, 3.37, 16.51], [-6.17, 3.37, 16.51], [-8.23, 5.66, 17.34], [-4.11, 5.66, 17.34], [-4.11, 0.57, 18.17], [-8.23, 0.57, 18.17], [-2.06, 2.26, 19.1], [-6.17, 2.26, 19.1], [-8.23, 3.95, 20.03], [-4.11, 3.95, 20.03], [-6.17, 6.24, 20.86], [-2.06, 6.24, 20.86], [-2.06, 1.14, 21.69], [-6.17, 1.14, 21.69], [-8.28, 2.84, 22.6], [-4.07, 2.84, 22.63], [-6.14, 4.49, 23.6], [-2.06, 4.47, 23.56], [-4.0, 6.74, 24.18], [-8.38, 6.73, 24.34], [-8.45, 1.59, 25.12], [-3.98, 1.74, 25.26], [-6.3, 2.88, 25.85], [-1.97, 3.38, 26.52], [-2.82, 6.03, 27.12], [-7.94, 4.85, 26.73], [-5.73, 6.66, 26.75], [-1.09, 3.39, 43.75], [-7.3, 3.45, 43.17], [-7.84, 5.38, 42.28], [-8.14, 2.59, 41.18], [-1.94, 2.51, 40.35], [-6.53, 4.29, 39.53], [-1.25, 3.44, 38.49], [-5.84, 5.21, 37.64], [-7.88, 5.15, 36.77], [-8.13, 2.39, 35.73], [-8.67, 4.29, 34.87], [-6.65, 4.37, 34.01], [-1.15, 3.41, 32.97], [-7.36, 3.47, 32.14], [-7.89, 5.39, 31.31], [-8.17, 2.64, 30.19], [-1.92, 2.57, 29.17], [-6.59, 4.33, 28.76], [-3.67, 5.24, 43.75], [-1.64, 5.3, 43.17], [-2.18, 7.22, 42.28], [-2.48, 4.43, 41.18], [-4.51, 4.36, 40.35], [-9.1, 6.14, 39.53], [-3.82, 5.29, 38.49], [-8.41, 7.06, 37.64], [-2.22, 7.0, 36.77], [-2.47, 4.23, 35.73], [-3.01, 6.14, 34.87], [-9.22, 6.21, 34.01], [-3.7, 5.25, 32.97], [-1.7, 5.32, 32.1], [-2.25, 7.23, 31.29], [-2.47, 4.47, 30.1], [-4.54, 4.35, 29.36], [-9.05, 6.23, 28.58], [-6.24, 7.08, 43.75], [-4.21, 7.14, 43.17], [-2.7, 1.68, 42.28], [-5.06, 6.28, 41.18], [-7.08, 6.2, 40.35], [-1.38, 0.6, 39.53], [-6.39, 7.13, 38.49], [-0.7, 1.52, 37.64], [-2.73, 1.46, 36.77], [-5.05, 6.08, 35.73], [-3.53, 0.6, 34.87], [-1.5, 0.67, 34.01], [-6.27, 7.1, 32.97], [-4.27, 7.19, 32.13], [-2.74, 1.73, 31.25], [-5.01, 6.31, 30.21], [-7.02, 6.31, 29.39], [-1.27, 0.6, 28.61], [-6.75, 1.55, 43.75], [-4.73, 1.61, 43.17], [-5.27, 3.53, 42.28], [-5.57, 0.74, 41.18], [-7.6, 0.67, 40.35], [-3.95, 2.45, 39.53], [-6.91, 1.6, 38.49], [-3.27, 3.37, 37.64], [-5.3, 3.31, 36.77], [-5.56, 0.54, 35.73], [-6.1, 2.45, 34.87], [-4.07, 2.52, 34.01], [-6.8, 1.55, 32.98], [-4.77, 1.63, 32.15], [-5.32, 3.55, 31.35], [-5.58, 0.81, 30.21], [-7.58, 0.72, 29.37], [-4.07, 2.42, 28.65]], "largest_force_eV_per_A": 0.038}, "notes_on_the_results": {"warnings": ["KSmS₂'s bare levels, and so the dipole, are those of its partly filled plane, and may be far from a real surface's. So may the line-up, where the crystals hardly bond.", "The joined cell has rearranged, moving an atom of S in KSmS₂ by 1.6 Å, and another search could end elsewhere."]}, "run_times": ["structure search with the learned potential PET-MAD and D3 (120 atoms): 179 s on 16 vCPUs (AMD EPYC).", "r²SCAN+rVV10 potentials and edges of a bulk crystal in our DFT code (4 atoms): 5 s on 16 vCPUs (AMD EPYC).", "HSE06 band edges of a bulk crystal in our DFT code (4 atoms): 26 s on 16 vCPUs (Intel Xeon).", "r²SCAN+rVV10 relaxation of a slab in our DFT code, 3 runs (48 to 120 atoms): 57 to 525 s each on 16 vCPUs (Intel Xeon).", "r²SCAN+rVV10 single point of a slab in our DFT code, 3 runs (48 to 120 atoms): 42 to 334 s each on 16 vCPUs (AMD EPYC, Intel Xeon).", "r²SCAN+rVV10 relaxation of a slab in our DFT code, 2 runs (72 atoms): 197 to 211 s each on 16 vCPUs (Intel Xeon).", "r²SCAN+rVV10 single point of a slab in our DFT code, 2 runs (72 atoms): 118 to 251 s each on 16 vCPUs (AMD EPYC, Intel Xeon)."]}